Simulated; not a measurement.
{"reaction": "In(CH3)3 + N2H4 → In(NH2NH)(CH3)2 + CH4", "what": "Protolysis in the gas: the NH2NH of N2H4 takes the place of CH3 on In, and that leaves with its H.", "about": "One reaction of two uncharged molecules in the gas. The first is a precursor for atomic layer or chemical vapour deposition, a fragment of one or the product of its earlier exchanges, and the other a co-reactant, etchant, by-product or radical that it may meet. Such reactions run where doses overlap, and are only analogues of those on a surface. The reaction was listed by rule, so the same pair may react faster in another way, and its molecules may never have been made. Each is taken as a monomer, though some, such as BH3 and many of Al's, dimerise. Formulas show which atoms are joined, and no multiple bonds.", "method": {"program": "PySCF 2.15.1, in Gaussian basis sets with density fitting. Elements beyond Kr have scalar-relativistic core potentials, and lighter ones no relativity.", "search": "The learned potential OrbMol-v2 searched each molecule's shapes, conformers and spins. It sought the path from random guesses with the bonds half made, and by drawing the free molecules together, and followed each saddle down on both sides. Isomers of one complex are taken to interconvert freely.", "structures": "The lowest few forms of each molecule and the lowest path's saddles were relaxed in ωB97X-D3(BJ), in def2-TZVP with def2-SVP on C and H. So were that path's intermediates, and the reactants' complex and the deepest one where the potential binds them by over 34 kJ/mol, in one whole spin. That functional also gave the harmonic vibrations (by finite differences), the dipoles, the Mayer bond orders and the Hirshfeld charges, whose free atoms are spherical, spin-restricted Hartree–Fock ones.", "energies": "Single points on those structures in def2-TZVPD, with no counterpoise correction. ωB97M-V is the main method, and each molecule has the spin that is lowest in it. Open shells are unrestricted, and so is a singlet saddle, pair's complex or molecule with a partly filled d shell, where ωB97X-D3(BJ) finds that lower. Those states were tested for stability only in that functional, from which the others start. The d⁰ molecules of Cr, Ru and Os were tested too, unless a doubt says otherwise, but are taken as open shells only where all four functionals prefer that by 8 kJ/mol or more, since exact exchange favours it. Other singlet molecules are restricted and untested. r²SCAN has no exact exchange, and usually puts barriers too low. Spin–orbit coupling is left out, but for the levels of free O, OH and halogen atoms, which are from separate first-order PBE0 runs in our DFT code.", "CCSD(T)": "On restricted Hartree–Fock orbitals with a frozen core, in def2-TZVPP, plus MP2's change on going to def2-QZVPP. It isn't extrapolated to a complete basis. Transition metals' outer s and p shells, and the d shells of Ga to Br and In to I, are correlated in these valence bases with no counterpoise correction, which overbinds their saddles and complexes (by up to 26 kJ/mol, or 39%, in a few tests in MP2).", "thermal_terms": "Ideal gases at 1 bar, of rigid rotors with unscaled harmonic vibrations, each in one conformer. The entropy of modes under about 100 cm⁻¹ is damped by Grimme's formula. All the methods share these terms.", "rates": "Transition-state theory from the free reactants over each saddle, with Eckart's tunnelling. That is in series with their meeting, as hard spheres 5 Å across, and with the products' parting, by detailed balance with such a meeting (or for a single product, with its falling apart at kT/h). They're forward rates, in the limit of high pressure, with any complex in a steady state. An error of 10 kJ/mol changes one eightfold at 300 °C. The shared entropies' error can be tenfold too, and isn't in the spread."}, "known_errors": ["Against measurements on small molecules, ωB97M-V missed three of our five marks. Its reaction enthalpies are off by 7 kJ/mol on average (8%) in 27 cases with no transition metal, which passed, and by 20 (24%) in 14 with one, which missed. Its 16 rates of abstraction are off threefold on average, which passed. Its 12 other rates are off twentyfold, and their changes between like cases by 106%, which missed. The worst are its only two of transition metals: Ti(NMe2)4 with NH3 is ten million times too slow, for no known reason, and Fe(CO)4 with H2, which changes spin, 20,000 times too fast. Its 20 activation energies are off by 7 kJ/mol (42%), which missed. In that order CCSD(T), which lacks that Ti case, is off by 6%, 16%, elevenfold, eightfold and 21%. Four more cases have no calculated rate. Nearly all the rates are of silanes and germanes, and none is of Mo, W, Ru, Rh or Ir, nor of an exchange between centres, a silylation, an addition to an oxo or a transfer of O.", "In 47 random cases with a rate, most of them small, a separate search from other random starts gave one over ten times higher in 1 (2%), by 300,000 times, and over ten times lower in 2.", "DFT refines only the potential's lowest saddle for a stage, unless that fails. "], "molecules": {"In(CH3)3": {"spin": "singlet", "reacting_bonds": ["In–C 2.15 Å, order 1.03"], "charges_e": ["In +0.60"], "dipole_D": 0.01, "symmetry_number": 6}, "N2H4": {"spin": "singlet", "reacting_bonds": ["H–N 1.02 Å, order 0.99"], "dipole_D": 2.04, "symmetry_number": 2}, "In(NH2NH)(CH3)2": {"spin": "singlet", "reacting_bonds": ["In–N 2.03 Å, order 1.00; summed over that group's 2 donor atoms, 1.03"], "charges_e": ["In +0.61"], "dipole_D": 0.98, "symmetry_number": 1}, "CH4": {"spin": "singlet", "reacting_bonds": ["H–C 1.10 Å, order 1.00"], "dipole_D": 0.0, "symmetry_number": 12}}, "reaction_enthalpy_at_298_K_kJ_mol": {"ωB97M-V": -44.8, "PW6B95-D3(BJ)": -46.8, "PBE0-D3(BJ)": -43.0, "r²SCAN-D4": -50.8, "CCSD(T)": -48.3, "range": "7.8 kJ/mol, 17% of their mean size", "signs": "agree"}, "of_which_zero_point_kJ_mol": -2.0, "reaction_entropy_at_298_K_J_mol_K": -30.5, "ωB97M-V_reaction_free_energy_at_1_bar_kJ_mol": {"100 °C": -33.6, "200 °C": -30.7, "300 °C": -28.0, "400 °C": -25.2}, "paths": [{"whole_spin": "singlet", "tries": 144, "path": "The lowest found. A lower one may exist.", "stages": [{"saddle_between": "the reactants' complex and the products' complex, by descents on the potential, whose saddle is like this one", "imaginary_mode_cm-1": "1559i", "enthalpy_over_the_free_reactants_at_298_K_kJ_mol": {"ωB97M-V": 68.7, "PW6B95-D3(BJ)": 70.5, "PBE0-D3(BJ)": 58.3, "r²SCAN-D4": 46.9, "CCSD(T)": 61.8, "range": "23.6 kJ/mol, 39% of their mean size", "signs": "agree"}, "of_which_zero_point_kJ_mol": -7.5, "entropy_at_298_K_J_mol_K": -159.2, "parting": ["In–C 2.47 Å, order 0.47", "H–N 1.33 Å, order 0.40"], "forming": ["In–N 2.20 Å, order 0.51; summed over that group's 2 donor atoms, 0.55", "H–C 1.42 Å, order 0.51"], "charge_on_the_first_reactants_atoms_e": 0.06, "structure_Å": "In 0.00 0.00 0.00; C -1.20 -1.74 -0.33; H -2.24 -1.47 -0.57; H -0.79 -2.33 -1.16; H -1.22 -2.38 0.57; C -0.21 1.84 1.06; H -0.34 1.66 2.14; H -1.08 2.41 0.70; H 0.69 2.46 0.92; C 0.87 0.66 -2.22; H 1.11 0.01 -3.07; H -0.21 0.88 -2.33; H 1.39 1.63 -2.36; N 2.45 -1.98 -0.41; H 2.48 -2.12 -1.41; H 1.71 -2.59 -0.06; N 2.11 -0.62 -0.15; H 2.84 -0.21 0.42; H 1.67 0.04 -1.22"}], "lowest_complexes_found": [{"what": "the reactants' complex", "enthalpy_over_the_free_reactants_at_298_K_kJ_mol": {"ωB97M-V": -67.1, "PW6B95-D3(BJ)": -59.6, "PBE0-D3(BJ)": -64.9, "r²SCAN-D4": -68.6, "range": "9.0 kJ/mol, 14% of their mean size", "signs": "agree"}, "entropy_at_298_K_J_mol_K": -154.3, "parting": ["In–C 2.17 Å, order 1.01", "H–N 1.01 Å, order 0.98"], "forming": ["In–N 2.41 Å, order 0.26", "H–C 2.55 Å, order 0.03"], "charge_on_the_first_reactants_atoms_e": -0.22}]}], "rates": {"°C": [100, 200, 300, 400], "log10_rate_constant_cm3_per_molecule_and_s": {"ωB97M-V": [-23.5, -21.7, -20.4, -19.4], "PW6B95-D3(BJ)": [-23.8, -21.9, -20.5, -19.5], "PBE0-D3(BJ)": [-22.1, -20.5, -19.4, -18.6], "r²SCAN-D4": [-20.5, -19.3, -18.4, -17.7], "CCSD(T)": [-22.6, -20.9, -19.7, -18.8], "range": [3.3, 2.6, 2.1, 1.8]}, "ωB97M-V_log10_chance_per_collision": [-14.1, -12.4, -11.1, -10.1], "ωB97M-V_limited_at_300_°C_by": "a saddle", "ωB97M-V_tunnelling_factor_at_the_highest_saddle": [7.1, 3.0, 2.0, 1.7]}, "run_times": ["search over shapes, conformers and spins, with the learned potential OrbMol-v2, 4 runs (5 to 14 atoms): 9 to 57 s each on 4 vCPUs (AMD EPYC, Intel Xeon).", "ωB97X-D3(BJ) relaxations and vibrations, and single points in four functionals, in PySCF, 3 runs (5 to 13 atoms): 15 to 356 s each on 4 vCPUs (AMD EPYC).", "ωB97X-D3(BJ) relaxations and vibrations, and single points in four functionals, in PySCF (14 atoms): 453 s on 8 vCPUs (AMD EPYC).", "search for a reaction's path, with the learned potential OrbMol-v2, 2 runs (19 atoms): 415 to 605 s each on 16 vCPUs (AMD EPYC, Intel Xeon).", "ωB97X-D3(BJ) saddle search and vibrations, and single points in four functionals, in PySCF (19 atoms): 807 s on 8 vCPUs (AMD EPYC).", "ωB97X-D3(BJ) relaxation of a complex, its vibrations, and single points in four functionals, in PySCF (19 atoms): 937 s on 8 vCPUs (Intel Xeon).", "CCSD(T) in a triple-zeta basis, and MP2 in that and a quadruple-zeta one, in PySCF (19 atoms): 2,033 s on 32 vCPUs (AMD EPYC).", "CCSD(T) in a triple-zeta basis, and MP2 in that and a quadruple-zeta one, in PySCF (13 atoms): 517 s on 8 vCPUs (AMD EPYC).", "CCSD(T) in a triple-zeta basis, and MP2 in that and a quadruple-zeta one, in PySCF, 2 runs (5 to 6 atoms): 7 to 22 s each on 4 vCPUs (AMD EPYC).", "CCSD(T) in a triple-zeta basis, and MP2 in that and a quadruple-zeta one, in PySCF (14 atoms): 722 s on 16 vCPUs (AMD EPYC)."]}